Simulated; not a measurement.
{"formula": "Nb2PdTe5", "space_group": "C2/m", "property": "plasma frequency and Fermi velocity", "method": {"name": "r²SCAN+rVV10", "program": "The DFT code and BoltzTraP2 26.3.1", "known_error": "In our tests on 28 metals, its plasma frequencies missed the measured ones by 13% in the median and were mostly too high, most of all in the magnets Fe and FeSn, at 1.7 and 2.6 times the measured."}, "notes": ["BoltzTraP2 interpolated the bands from 1130 irreducible k-points. The sums over the Fermi surface are at 300 K, without spin–orbit coupling. The plasma frequency is Drude's, unscreened. All electrons are taken to have one mean free path λ, which isn't calculated. Correlations that make electrons heavier are left out."], "structure": {"cell": {"a": 13.805, "b": 3.647, "c": 16.569, "beta": 100.18}, "sites": [["Pd", "2a", 0, 0, 0], ["Pd", "2c", 0, 0, 0.5], ["Nb", "4i", 0.1494, 0, 0.3767], ["Nb", "4i", 0.4246, 0, 0.8202], ["Te", "4i", 0.0773, 0, 0.868], ["Te", "4i", 0.1738, 0, 0.0937], ["Te", "4i", 0.2484, 0, 0.7081], ["Te", "4i", 0.3496, 0, 0.4882], ["Te", "4i", 0.4969, 0, 0.3229]], "relaxed_in": "r²SCAN+rVV10", "starting_structure": "a guess, made by putting other elements into another crystal's structure, and relaxing or resizing it with learned potentials"}, "values": {"plasma_frequency_eV": 1.08, "rms_fermi_velocity_1e5_m_per_s": 1.86, "resistivity_times_mean_free_path_1e-16_ohm_m2": 88.0, "lowest_plasma_frequency_eV": 0.89, "highest_plasma_frequency_eV": 1.21, "resistivity_times_mean_free_path_along_best_axis_1e-16_ohm_m2": 70.2, "resistivity_times_mean_free_path_along_worst_axis_1e-16_ohm_m2": 119}, "ground_state": {"method": "r²SCAN+rVV10", "program": "dft", "energy_above_hull_meV_per_atom": 18, "magnetic_order": "none"}, "notes_on_the_results": {"notes": ["The plasma frequency is 1.21 eV at 5° from the normal to the bc plane, 1.13 at 5° from c and 0.89 along b, with a root mean square of 1.08. On their own k-mesh, these sums have 0.33 states per eV and atom at the Fermi level.", "The resistivity times λ is 70.2 × 10⁻¹⁶ Ω m² along c, 87.1 normal to the bc plane and 119 along b, with a harmonic mean of 88.0."]}, "run_times": {"this_property": ["r²SCAN+rVV10 single point with band energies, 8 runs (16 atoms, 144 k-points): from 40 s (bands at 64 k-points) to 1.8 min (bands at 320 k-points) on 16 vCPUs (Intel Xeon), summing to 8.8 min.", "BoltzTraP2, band interpolation and Boltzmann transport, 4 runs (16 atoms): from 2 s (8 bands, 64 irreducible k-points) to 6 s (8 bands, 1,130 irreducible k-points) on 4 vCPUs (Intel Xeon), summing to 13 s.", "Together these used 2.3 vCPU-hours."]}}